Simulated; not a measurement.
{"material": "C2/m Ga₂O₃(100) on Fd-3m ZnFe₂O₄(100)", "family": "junctions of semiconductors and insulators", "design": {"substrate": "ZnFe2O4", "film": "Ga2O3", "fit": 1}, "method": "One abrupt interface between two stoichiometric slabs in vacuum, at 0 K, with the film strained to the substrate. Indices are on the axes of each space group's standard setting. Each crystal was relaxed beforehand in r²SCAN+rVV10 in VASP. The learned potential PET-MAD ranked its faces and endings, and with D3 chose the arrangement, and but for magnetic metals and some other magnets set the film's thinning and inner displacements and each slab's far face, which DFT holds as they are. r²SCAN+rVV10 in our DFT code (PAW, 480 eV, dipole correction) relaxed up to 6 Å on each side of the interface, and the same atoms of each slab alone, for up to three pairs of endings. The values are those of the pair with the highest work of separation less the cost of its two cuts, which is the potential's less what the bare slabs gain in DFT. Band edges are those of the unstrained bulk crystals in HSE06, plus any spin–orbit shift from r²SCAN in VASP, lined up by the atoms' potentials in each slab's middle, and followed to the interface along any field there.", "check_against_measurements": {"summary": "The valence offsets were compared with published measurements on 103 pairs, whatever face was measured, and the conduction offsets on 40, many of them derived from measured gaps. They were 0.91 and 0.93 eV off (root mean square). Half of the valence offsets were within 0.38 eV, but 19 missed by over 1 eV, and the worst by 3.9 eV. Sorted afterwards, those with a face that is said to be made neutral by a partly filled plane, or with a warning of a field, did no better than predicting no change, and those with a gap of over 6 eV were about 1.2 eV off. The work and the dipole are unchecked. About a fifth of the library was added after this comparison: most of its magnets, ordered alloys and semimetals, every crystal of over 24 atoms, and those with Pr, Nd or a noble gas.", "properties": {"valence offset": {"bar": "missed, with a mean error in a change of 0.92 eV, against a bar of 0.35 and 1.76 for predicting no change", "least_change_taken_as_resolved": "0.95 eV"}, "conduction offset": {"bar": "missed, with a mean error in a change of 0.70 eV, against a bar of 0.35 and 1.42 for predicting no change", "least_change_taken_as_resolved": "0.95 eV"}}}, "known_limit": "Our DFT code often warns that a k-mesh, which is shifted off Γ, lacks the crystal's symmetry. For 107 bulk crystals with that warning, the HSE06 gaps were within 0.1 eV of VASP's. Its effect on the slabs is untested.", "warnings": ["HSE06 can miss a magnet's gap by over 1 eV. It makes those of iron(III)'s and chromium(III)'s oxides too wide, and those of manganese(II)'s compounds too narrow.", "Nothing tests how far the two crystals would react in time, or whether this interface could be grown. Other faces, endings or oxygen contents can give very different values."], "caution": "Some of these results are doubtful; see the notes after them.", "substrate": {"formula": "ZnFe2O4", "space_group": "Fd-3m", "lattice_lengths_A": [8.375, 8.375, 8.446], "face": "(100)", "cells_in_the_ending": 1, "outer_planes_before_relaxing": "FeO₂, Zn at 1.1 Å, Fe₂O₄ at 2.2 Å (the cut goes through a plane of Fe₂O₄, and leaves it partly filled, with FeO₂)", "on_the_relaxed_bare_face": "each element's outermost atom lies at a depth of 0.0 Å for O, 0.9 Å for Fe and 1.1 Å for Zn", "space_group_note": "The group is that without the spins. The cell was relaxed in a magnetic order of lower symmetry.", "hse06_gap_eV": 2.89, "r2scan_rvv10_gap_without_spin_orbit_coupling_eV": 0.92, "spin_orbit_coupling_included": false, "bare_ionisation_energy_eV": 8.82, "bare_electron_affinity_eV": 5.93}, "film": {"formula": "Ga2O3", "space_group": "C2/m", "lattice_lengths_A": [12.235, 3.04, 5.807], "face": "(100)", "cells_in_the_ending": 1, "outer_planes_before_relaxing": "GaO₂, Ga at 1.0 Å, O₂ at 2.1 Å", "on_the_relaxed_bare_face": "each element's outermost atom lies at a depth of 0.0 Å for O and 0.3 Å for Ga", "note": "The lattice lengths are the unstrained crystal's, and the bare levels the strained film's.", "hse06_gap_eV": 4.17, "r2scan_rvv10_gap_without_spin_orbit_coupling_eV": 2.97, "spin_orbit_coupling_included": true, "bare_ionisation_energy_eV": 8.17, "bare_electron_affinity_eV": 4.01}, "fit": "2 cells of Ga₂O₃(100) on 1 of ZnFe₂O₄(100), with [001] along [011], in 35.4 Å² and 157 atoms; the film is strained by +2.5% and −2.2% in the plane and −0.1% along its normal", "values": {"valence_offset_eV": 0.45, "conduction_offset_eV": 1.73, "work_of_separation_J_per_m2": 1.26, "shortest_distance_across_A": 1.87, "interface_dipole_eV": -0.2, "alignment": "staggered (type II), with the lower conduction edge in ZnFe₂O₄ and the higher valence edge in Ga₂O₃"}, "standard_errors": {}, "definitions": {"valence_offset_eV": "The film's valence edge less the substrate's.", "conduction_offset_eV": "The film's conduction edge less the substrate's.", "work_of_separation_J_per_m2": "The energy to part the interface into two relaxed slabs, with the film still strained.", "shortest_distance_across_A": "The shortest distance between an atom of the substrate and one of the film.", "interface_dipole_eV": "How far joining raises the film's levels against the substrate's, from where a common vacuum level puts them."}, "search": ["the learned potential PET-MAD, with D3's dispersion, relaxed 64 placings of 2 pairs of endings, and has a work of separation of 1.34 J/m² for this one", "ZnFe₂O₄ ends, before relaxing and in one cell of its face, in FeO₂, Zn at 1.1 Å, Fe₂O₄ at 2.2 Å (the cut goes through a plane of Fe₂O₄, and leaves it partly filled, with FeO₂)", "Ga₂O₃ ends, before relaxing and in one cell of its face, in GaO₂, Ga at 1.0 Å, O₂ at 2.1 Å", "the potential has no spin, and was given Ga in place of Fe"], "other_endings": ["in the same DFT with ZnFe₂O₄ ending in another arrangement of the same planes, which ranks 0.08 J/m² behind: valence offset −0.73 eV, conduction offset +0.55 eV, dipole −0.42 eV and work of separation 1.28 J/m², with a bare ionisation energy of 7.86 eV for ZnFe₂O₄ and O–Fe nearest across (its joined cell's furthest atom, of Zn, moved 0.53 Å)"], "bonding": "shortest distance across 1.87 Å (O–Fe, the film's atom first); contacts within 1.17 times their covalent radii and 0.7 Å of both atoms' shortest: O–Fe 2.8 per nm² at 1.87 Å, Ga–O 5.7 per nm² at 1.99 Å", "magnetism": ["bulk ZnFe₂O₄ is antiferromagnetic, with 4.1 µB on Fe, which came lowest from 2 collinear starts in VASP's r²SCAN before it was relaxed, by 27 meV for each magnetic atom; longer and non-collinear orders weren't tried, and the real crystal's may differ", "in our DFT code's spheres, which differ from VASP's, its magnetic atoms nearest the interface have 3.5 µB on Fe, against 3.1 µB on Fe at the bare face; inside the slab they have 3.9 µB on Fe", "ZnFe₂O₄'s cells are counted as magnetic ones, and its slab's moments needn't cancel", "ZnFe₂O₄'s edges leave out spin–orbit coupling", "with spins started as in the bulk, the joined cell has 0.0 µB, and its parts 1.0"], "moments_of_the_structures_atoms_bohr_magnetons": [0.25, 0.27, 3.25, 0.03, 0.03, 0.09, 3.78, -3.71, -0.11, 0.12, 0.0, -0.15, 0.16, 3.85, -3.83, -0.1, 0.11, 0.0, -0.11, 0.11, 3.87, -3.87, -0.11, 0.11, 0.0, -0.11, 0.11, 3.89, -3.89, -0.11, 0.11, 0.0, -0.11, 0.11, 3.89, -3.89, -0.11, 0.11, 0.0, -0.11, 0.11, 3.89, -3.89, -0.11, 0.11, 0.0, -0.11, 0.11, 3.89, -3.89, -0.11, 0.11, -0.0, -0.11, 0.11, 3.89, -3.89, -0.11, 0.1, -0.0, -0.11, 0.11, 3.87, -3.86, -0.16, 0.15, -0.0, -0.14, 0.12, 3.67, -3.7, -0.07, -0.01, -0.02, -3.51, -0.24, -0.21, -0.0, -0.0, 0.0, 0.0, 0.0, -0.0, 0.0, -0.0, -0.0, -0.0, 0.0, -0.0, 0.0, -0.0, -0.0, 0.0, -0.0, 0.0, -0.0, -0.0, -0.0, -0.0, -0.0, 0.0, -0.0, -0.0, -0.0, -0.0, -0.0, -0.0, -0.0, -0.0, -0.0, -0.0, -0.0, -0.0, -0.0, -0.0, -0.01, -0.01, 0.0, -0.0, -0.0, -0.0, -0.0, 0.0, -0.0, 0.0, 0.0, 0.0, 0.0, 0.0, 0.0, -0.0, -0.0, 0.0, -0.0, -0.0, -0.0, -0.0, -0.0, -0.0, -0.0, -0.0, -0.0, -0.0, -0.0, -0.0, -0.0, -0.0, -0.0, -0.0, -0.0, 0.0, -0.0, -0.0, -0.0, -0.0, -0.0, -0.14], "structure": {"cell_A": [[5.947, 0.0, 0.0], [0.05, 5.947, 0.0], [0.0, 0.0, 60.48]], "symbols": "O O Fe Zn O O Fe Fe O O Zn O O Fe Fe O O Zn O O Fe Fe O O Zn O O Fe Fe O O Zn O O Fe Fe O O Zn O O Fe Fe O O Zn O O Fe Fe O O Zn O O Fe Fe O O Zn O O Fe Fe O O Zn O O Fe Fe O O Zn Fe O O O O Ga Ga O O Ga Ga O O O O Ga Ga O O Ga Ga O O O O Ga Ga O O Ga Ga O O O O Ga Ga O O Ga Ga O O O O Ga Ga O O Ga Ga O O O O Ga Ga O O Ga Ga O O O O Ga Ga O O Ga Ga O O O O Ga Ga O O Ga Ga O O", "substrate_atoms": 77, "positions_from_the_learned_potential_A": [[5.78, 0.85, 6.88], [3.0, 5.7, 6.9], [1.46, 0.47, 7.25], [4.45, 0.05, 7.94], [1.47, 4.22, 9.03], [1.55, 1.63, 8.97], [0.05, 2.93, 9.18], [2.95, 3.03, 9.21], [4.44, 1.71, 9.21], [4.5, 4.28, 9.14], [1.54, 5.88, 10.14], [3.14, 3.0, 11.14], [5.82, 2.96, 11.12], [4.52, 4.46, 11.16], [4.46, 1.5, 11.18], [5.85, 5.94, 11.24], [3.12, 0.0, 11.25], [1.5, 2.97, 12.22], [4.47, 1.36, 13.14], [4.5, 4.58, 13.14], [3.02, 5.95, 13.22], [0.05, 5.95, 13.22], [1.53, 4.58, 13.31], [1.49, 1.36, 13.31], [4.49, 2.97, 14.27], [0.12, 0.0, 15.23], [2.9, 5.94, 15.23], [1.5, 1.49, 15.32], [1.52, 4.46, 15.32], [2.88, 2.97, 15.4], [0.15, 2.98, 15.4], [4.51, 5.95, 16.36], [1.52, 4.34, 17.33], [1.5, 1.61, 17.33], [0.03, 2.97, 17.41], [3.0, 2.97, 17.41], [4.48, 1.61, 17.5], [4.49, 4.34, 17.5], [1.54, 5.95, 18.46], [3.12, 2.98, 19.42], [5.85, 2.97, 19.42], [4.5, 4.46, 19.5], [4.47, 1.49, 19.5], [5.87, 5.94, 19.59], [3.1, 0.0, 19.59], [1.51, 2.97, 20.55], [4.47, 1.36, 21.51], [4.5, 4.58, 21.51], [3.02, 5.95, 21.6], [0.05, 5.95, 21.6], [1.53, 4.58, 21.68], [1.49, 1.36, 21.68], [4.49, 2.97, 22.65], [0.12, 0.0, 23.61], [2.9, 5.94, 23.61], [1.5, 1.49, 23.69], [1.52, 4.46, 23.69], [2.88, 2.97, 23.78], [0.15, 2.98, 23.78], [4.51, 5.95, 24.69], [1.51, 4.32, 25.69], [1.5, 1.63, 25.69], [0.03, 2.97, 25.74], [3.0, 2.97, 25.72], [4.51, 1.64, 25.78], [4.52, 4.31, 25.78], [1.58, 5.95, 26.81], [3.17, 2.98, 27.69], [5.73, 2.97, 27.79], [4.43, 4.49, 27.7], [4.41, 1.45, 27.7], [5.76, 0.0, 28.09], [3.23, 0.01, 27.77], [1.5, 2.97, 28.88], [0.7, 0.0, 29.79], [1.79, 4.49, 29.9], [1.75, 1.45, 29.9], [1.53, 4.45, 53.6], [4.92, 4.45, 53.57], [0.25, 2.97, 53.31], [3.22, 4.45, 52.75], [3.2, 2.97, 51.66], [0.28, 2.96, 51.42], [0.25, 4.45, 50.37], [3.33, 5.94, 49.71], [4.55, 4.45, 49.58], [1.9, 4.46, 49.5], [3.12, 2.97, 47.69], [0.45, 5.94, 47.6], [1.68, 4.45, 47.52], [4.74, 2.97, 46.74], [4.71, 4.46, 45.67], [1.82, 4.45, 45.59], [1.76, 2.96, 44.52], [4.85, 4.46, 43.75], [0.13, 2.96, 43.66], [3.38, 2.97, 43.57], [4.63, 4.45, 41.75], [1.93, 4.46, 41.66], [3.16, 2.96, 41.58], [0.3, 4.46, 40.8], [0.24, 2.97, 39.73], [3.3, 2.96, 39.66], [3.27, 4.45, 38.59], [0.4, 5.94, 37.81], [1.64, 4.45, 37.73], [4.89, 4.46, 37.64], [0.16, 2.97, 35.83], [3.44, 5.95, 35.74], [4.67, 4.45, 35.64], [1.78, 2.97, 34.87], [1.76, 4.46, 33.81], [4.83, 4.46, 33.74], [4.89, 2.96, 32.68], [1.93, 4.37, 31.86], [3.26, 2.97, 31.8], [0.56, 2.97, 31.81], [1.51, 1.48, 53.6], [4.9, 1.48, 53.57], [0.27, 5.94, 53.31], [3.2, 1.48, 52.75], [3.22, 5.94, 51.66], [0.3, 5.94, 51.42], [0.23, 1.48, 50.37], [3.31, 2.97, 49.71], [4.52, 1.48, 49.58], [1.88, 1.48, 49.5], [3.14, 5.94, 47.69], [0.43, 2.97, 47.6], [1.66, 1.48, 47.52], [4.76, 5.94, 46.74], [4.68, 1.48, 45.67], [1.8, 1.48, 45.59], [1.79, 5.94, 44.52], [4.82, 1.48, 43.75], [0.16, 5.94, 43.66], [3.41, 5.94, 43.57], [4.6, 1.48, 41.75], [1.91, 1.48, 41.66], [3.19, 5.94, 41.58], [0.27, 1.48, 40.8], [0.26, 5.94, 39.73], [3.33, 5.94, 39.66], [3.24, 1.48, 38.59], [0.38, 2.97, 37.81], [1.61, 1.48, 37.73], [4.86, 1.48, 37.64], [0.19, 5.94, 35.83], [3.42, 2.97, 35.74], [4.65, 1.48, 35.64], [1.76, 0.0, 34.87], [1.74, 1.48, 33.81], [4.81, 1.46, 33.74], [4.69, 5.94, 32.68], [1.92, 1.58, 31.85], [3.05, 5.94, 31.86], [0.23, 5.93, 31.57]], "relaxed_positions_A": [[5.78, 0.85, 6.88], [3.0, 5.7, 6.9], [1.46, 0.47, 7.25], [4.45, 0.05, 7.94], [1.47, 4.22, 9.03], [1.55, 1.63, 8.97], [0.05, 2.93, 9.18], [2.95, 3.03, 9.21], [4.44, 1.71, 9.21], [4.5, 4.28, 9.14], [1.54, 5.88, 10.14], [3.14, 3.0, 11.14], [5.82, 2.96, 11.12], [4.52, 4.46, 11.16], [4.46, 1.5, 11.18], [5.85, 5.94, 11.24], [3.12, 0.0, 11.25], [1.5, 2.97, 12.22], [4.47, 1.36, 13.14], [4.5, 4.58, 13.14], [3.02, 5.95, 13.22], [0.05, 5.95, 13.22], [1.53, 4.58, 13.31], [1.49, 1.36, 13.31], [4.49, 2.97, 14.27], [0.12, 0.0, 15.23], [2.9, 5.94, 15.23], [1.5, 1.49, 15.32], [1.52, 4.46, 15.32], [2.88, 2.97, 15.4], [0.15, 2.98, 15.4], [4.51, 5.95, 16.36], [1.52, 4.34, 17.33], [1.5, 1.61, 17.33], [0.03, 2.97, 17.41], [3.0, 2.97, 17.41], [4.48, 1.61, 17.5], [4.49, 4.34, 17.5], [1.54, 5.95, 18.46], [3.12, 2.98, 19.42], [5.85, 2.97, 19.42], [4.5, 4.46, 19.5], [4.47, 1.49, 19.5], [5.87, 5.94, 19.59], [3.1, 0.0, 19.59], [1.51, 2.97, 20.55], [4.47, 1.36, 21.51], [4.5, 4.58, 21.51], [3.02, 5.95, 21.6], [0.05, 5.95, 21.6], [1.53, 4.58, 21.68], [1.49, 1.36, 21.68], [4.49, 2.97, 22.65], [0.12, 0.0, 23.61], [2.9, 5.94, 23.61], [1.5, 1.49, 23.69], [1.52, 4.46, 23.69], [2.88, 2.97, 23.78], [0.15, 2.98, 23.78], [4.51, 5.95, 24.7], [1.51, 4.34, 25.72], [1.5, 1.6, 25.72], [0.04, 2.97, 25.83], [2.99, 2.99, 25.76], [4.49, 1.61, 25.82], [4.52, 4.34, 25.82], [1.51, 5.95, 26.87], [3.15, 2.99, 27.75], [5.76, 2.95, 27.83], [4.41, 4.51, 27.78], [4.35, 1.45, 27.76], [5.78, -0.03, 28.07], [3.17, 0.01, 27.77], [1.46, 2.97, 28.94], [0.67, -0.0, 29.81], [1.84, 4.52, 29.91], [1.79, 1.42, 29.9], [1.55, 4.45, 53.61], [4.94, 4.45, 53.58], [0.26, 2.96, 53.32], [3.24, 4.45, 52.76], [3.21, 2.96, 51.67], [0.29, 2.96, 51.43], [0.26, 4.45, 50.38], [3.35, 5.94, 49.73], [4.56, 4.45, 49.59], [1.92, 4.45, 49.51], [3.13, 2.96, 47.7], [0.46, 5.94, 47.61], [1.7, 4.45, 47.53], [4.75, 2.97, 46.75], [4.72, 4.46, 45.68], [1.84, 4.45, 45.61], [1.78, 2.96, 44.54], [4.86, 4.45, 43.76], [0.14, 2.96, 43.68], [3.4, 2.97, 43.58], [4.64, 4.45, 41.76], [1.94, 4.46, 41.68], [3.18, 2.96, 41.59], [0.31, 4.45, 40.81], [0.25, 2.97, 39.74], [3.32, 2.96, 39.67], [3.28, 4.45, 38.6], [0.42, 5.94, 37.82], [1.65, 4.45, 37.74], [4.9, 4.45, 37.65], [0.17, 2.97, 35.83], [3.46, 5.95, 35.73], [4.69, 4.45, 35.67], [1.8, 2.97, 34.89], [1.78, 4.46, 33.82], [4.84, 4.45, 33.76], [4.92, 2.96, 32.69], [1.96, 4.38, 31.89], [3.29, 2.96, 31.79], [0.59, 2.97, 31.8], [1.52, 1.47, 53.61], [4.91, 1.48, 53.58], [0.29, 5.94, 53.32], [3.21, 1.48, 52.76], [3.24, 5.94, 51.67], [0.32, 5.93, 51.43], [0.24, 1.47, 50.38], [3.32, 2.97, 49.73], [4.54, 1.47, 49.59], [1.89, 1.48, 49.51], [3.16, 5.94, 47.7], [0.44, 2.97, 47.61], [1.67, 1.48, 47.53], [4.78, 5.94, 46.75], [4.69, 1.48, 45.68], [1.81, 1.47, 45.61], [1.8, 5.94, 44.54], [4.84, 1.48, 43.76], [0.17, 5.93, 43.68], [3.42, 5.94, 43.58], [4.61, 1.48, 41.76], [1.92, 1.48, 41.68], [3.2, 5.94, 41.59], [0.28, 1.48, 40.81], [0.28, 5.94, 39.74], [3.34, 5.93, 39.67], [3.26, 1.47, 38.6], [0.39, 2.97, 37.82], [1.62, 1.47, 37.74], [4.88, 1.48, 37.65], [0.2, 5.94, 35.83], [3.43, 2.97, 35.75], [4.66, 1.48, 35.67], [1.77, -0.0, 34.89], [1.76, 1.49, 33.82], [4.82, 1.48, 33.75], [4.72, 5.94, 32.73], [1.95, 1.57, 31.88], [3.09, 5.94, 31.88], [0.28, 5.94, 31.63]], "largest_force_eV_per_A": 0.05}, "notes_on_the_results": {"warnings": ["Alone, the slab of ZnFe₂O₄ has states deep in its gap, as a face that isn't fully reconstructed does. Its bare levels, the dipole and the work may therefore be far from a real surface's, and so may the line-up where the crystals hardly bond.", "Alone, the slab of ZnFe₂O₄ has rearranged, moving an atom of Fe by 1.6 Å. Its bare levels are that slab's, and the work is measured against it."]}, "run_times": ["structure search with the learned potential PET-MAD and D3 (157 atoms): 469 s on 16 vCPUs (AMD EPYC).", "r²SCAN+rVV10 potentials and edges of a bulk crystal in our DFT code, 2 runs (10 to 14 atoms): 6 to 14 s each on 16 vCPUs (AMD EPYC).", "HSE06 band edges of a bulk crystal in our DFT code, 2 runs (10 to 14 atoms): 10 to 39 s each on 16 vCPUs (AMD EPYC, Intel Xeon).", "r²SCAN+rVV10 relaxation of a slab in our DFT code, 2 runs (157 atoms): 1,308 to 1,608 s each on 60 vCPUs (Intel Xeon).", "r²SCAN+rVV10 single point of a slab in our DFT code, 2 runs (157 atoms): 341 to 404 s each on 60 vCPUs (AMD EPYC, Intel Xeon).", "r²SCAN+rVV10 relaxation of a slab in our DFT code, 4 runs (77 to 80 atoms): 194 to 2,997 s each on 16 vCPUs (Intel Xeon).", "r²SCAN+rVV10 single point of a slab in our DFT code, 3 runs (77 to 80 atoms): 94 to 134 s each on 16 vCPUs (Intel Xeon)."]}